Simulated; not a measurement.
{"formula": "SrSb2B4O12", "space_group": "C2/c", "property": "effective masses", "method": {"name": "r²SCAN without spin–orbit coupling or phonons, as the bare bands' conductivity masses, averaged over each edge's carriers at 300 K", "program": "The DFT code and BoltzTraP2 26.3.1", "known_error": "We have no test on bands as narrow as its holes', whose masses depend strongly on the functional, and whose real carriers often hop as small polarons, while in our tests the electrons' masses of 12 semiconductors were 8% off HSE06's."}, "notes": ["A carrier's mass is the harmonic mean over directions.", "The distance to the next band is the least at one k-point, among the states within 0.1 eV of the edge.", "A density-of-states mass gives the effective density of states at 300 K, and can lie under the conductivity mass where a band isn't parabolic.", "Coordinates of k are in the reciprocal axes of the conventional cell.", "The remaining notes are on the crystal's structure and ground state.", "The gap in r²SCAN is typically 20 to 30% too narrow, by our tests."], "structure": {"cell": {"a": 6.787, "b": 11.693, "c": 11.272, "beta": 100.93}, "sites": [["Sr", "4e", 0, 0.5351, 0.25], ["Sb", "4c", 0.25, 0.25, 0], ["Sb", "4e", 0, 0.1944, 0.25], ["B", "8f", 0.1222, 0.0248, 0.8916], ["B", "8f", 0.1527, 0.1672, 0.6164], ["O", "8f", 0.0361, 0.2581, 0.576], ["O", "8f", 0.0773, 0.0569, 0.6206], ["O", "8f", 0.1468, 0.325, 0.3387], ["O", "8f", 0.1712, 0.0786, 0.3499], ["O", "8f", 0.2063, 0.1815, 0.1514], ["O", "8f", 0.2201, 0.4063, 0.0626]], "relaxed_in": "r²SCAN", "starting_structure": "a guess, made by putting other elements into another crystal's structure, and relaxing or resizing it with learned potentials"}, "values": {"electron_mass_mₑ": 0.66, "electron_masses_by_direction_mₑ": {"along b": 0.59, "at 15° from c": 0.6, "at 15° from the normal to the bc plane": 0.83}, "electron_density_of_states_mass_mₑ": 0.65, "effective_density_of_conduction_states_at_300_K_per_cm3": 1.3e+19, "conduction_bottom_at": "Γ", "distance_to_the_next_conduction_band_eV": 0.84, "hole_mass_mₑ": 5.0, "hole_masses_by_direction_mₑ": {"along b": 4.3, "normal to the bc plane": 4.6, "along c": 6.6}, "hole_density_of_states_mass_mₑ": 3.8, "effective_density_of_valence_states_at_300_K_per_cm3": 1.8e+20, "valence_top_at": "zone-boundary point k = (0, 1, 0)", "distance_to_the_next_valence_band_eV": 0.0}, "ground_state": {"method": "r²SCAN", "program": "dft", "energy_above_hull_meV_per_atom": 0, "magnetic_order": "none"}, "run_times": {"this_property": ["r²SCAN single point with band energies, 5 runs (38 atoms, 24 k-points): from 17 s (bands at 42 k-points) to 88 s (bands at 320 k-points) on 16 vCPUs (AMD EPYC), summing to 4.3 min.", "BoltzTraP2, band interpolation and Boltzmann transport (38 atoms, 9 bands, 422 irreducible k-points): 6 s on 4 vCPUs (AMD EPYC).", "Together these used 69 vCPU-minutes."]}}